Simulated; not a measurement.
{"series": "Single impacts of Ar at 50 eV on amorphous SiO₂, at 30° from the normal, aimed at point 1 of an evenly scattered sequence", "what_changes": "the surface's ending or coverage, and with it the atoms at the aim", "about": "These values are gathered from the members' own records, and the series may have further members that aren't given here. A pair of members is compared in the methods that have both. The methods disagree on it if two put it in opposite orders, each by more than any stated margin, and it's otherwise too close to tell if one is within that margin. Signs are counted likewise. A percentage is null where the mean size is within the margin. Agreement between methods doesn't show that they're right.", "quantities": [{"quantity": "the greatest kinetic energy of any of the slab's atoms, in eV", "methods_and_checks": ["Each value is from one trajectory of a neutral atom into a slab at rest, by Born–Oppenheimer dynamics in VASP in the functional that is named. It hasn't been checked against measurements."], "members": [{"member": "a rearranged form of amorphous SiO₂ with F", "note": "Its own record lists a doubt.", "r²SCAN": 6.12}, {"member": "amorphous SiO₂ with 1.4 free OH per nm²", "note": "Its own record lists a doubt.", "r²SCAN": 7.12}]}, {"quantity": "the potential energy at the step with the greatest force on the projectile, in eV", "methods_and_checks": ["Single points in VASP on structures from one r²SCAN trajectory for each member, counted from the slab at rest and the projectile far away. All the methods share those structures, and what an impact leaves is partly chance, so their agreement doesn't make a jump between members a trend. No such energy has been checked against a measurement."], "members": [{"member": "a rearranged form of amorphous SiO₂ with F", "note": "Its own record lists a doubt.", "r²SCAN": 7.81, "r²SCAN+rVV10": 7.65, "PBEsol": 7.37, "RPBE": 8.29, "HSE06": 7.82}, {"member": "amorphous SiO₂ with 1.4 free OH per nm²", "note": "Its own record lists a doubt.", "r²SCAN": 22.39, "r²SCAN+rVV10": 22.18, "PBEsol": 21.58, "RPBE": 23.48}], "agreement": {"margin": 0.2, "all methods": {"on_each_member's_sign": {"agree": 2, "disagree": 0}, "on_each_pair's_order": {"agree": 1, "disagree": 0}}, "r²SCAN+rVV10 against r²SCAN": {"on_each_member's_sign": {"agree": 2, "disagree": 0}, "on_each_pair's_order": {"agree": 1, "disagree": 0}, "mean_difference": -0.185, "mean_absolute_difference_as_percent_of_the_mean_size": 1.2, "mean_absolute_difference_in_changes_between_members_as_percent_of_their_mean_size": 0.3}, "PBEsol against r²SCAN": {"on_each_member's_sign": {"agree": 2, "disagree": 0}, "on_each_pair's_order": {"agree": 1, "disagree": 0}, "mean_difference": -0.625, "mean_absolute_difference_as_percent_of_the_mean_size": 4.1, "mean_absolute_difference_in_changes_between_members_as_percent_of_their_mean_size": 2.5}, "RPBE against r²SCAN": {"on_each_member's_sign": {"agree": 2, "disagree": 0}, "on_each_pair's_order": {"agree": 1, "disagree": 0}, "mean_difference": 0.785, "mean_absolute_difference_as_percent_of_the_mean_size": 5.2, "mean_absolute_difference_in_changes_between_members_as_percent_of_their_mean_size": 4.2}}}]}